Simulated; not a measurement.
{"material": "Pm-3m TbHg(110) on F-43m CdTe(110)", "family": "metals on semiconductors and insulators", "design": {"substrate": "CdTe", "film": "TbHg", "fit": 1}, "method": "One abrupt interface between two stoichiometric slabs in vacuum, at 0 K, with the film strained to the substrate. Indices are on the axes of each space group's standard setting. Each crystal was relaxed beforehand in r²SCAN+rVV10 in VASP. The learned potential PET-MAD ranked its faces and endings, and with D3 chose the arrangement, and but for magnetic metals and some other magnets set the film's thinning and inner displacements and each slab's far face, which DFT holds as they are. r²SCAN+rVV10 in our DFT code (PAW, 480 eV, dipole correction) relaxed up to 6 Å on each side of the interface, and the same atoms of each slab alone, for up to three pairs of endings. The values are those of the pair with the highest work of separation less the cost of its two cuts, which is the potential's less what the bare slabs gain in DFT. Band edges are those of the unstrained bulk crystals in HSE06, plus any spin–orbit shift from r²SCAN in VASP, lined up by the atoms' potentials in each slab's middle, and followed to the interface along any field there.", "check_against_measurements": {"summary": "The barriers were compared with published measurements on 249 pairs, whatever face was measured and with a pair's two barriers related by its measured gap, and were 0.45 eV off for electrons and 0.53 for holes (root mean square), with the largest misses on wide gaps. Their differences between two substrates under one metal beat predicting none, though for electrons only narrowly without the gaps of over 5 eV, but those between two metals on one substrate didn't: they were 0.44 eV off against 0.38, though 70% of those measured at 0.2 eV or more had the right sign. The works were compared with those of 62 pairs, mostly from liquid drops on ceramics or glass and then raised by 28% (the median by which the solid metals' calculated surface energies exceed their liquids' measured surface tensions), and were 0.76 J/m² too high on average, most of all on nitrides, SiC and diamond, and their differences were worse than predicting none (1.04 against 0.54 J/m²). The dipole is unchecked. Where two metals' barriers were calculated to differ by 0.65 eV or more, the measured difference was typically a third of that, so a ranking of metals is the calculation's, and may not hold in real contacts. The 25 electron barriers that were calculated at 0.6 eV or less, with 1.5 eV or more for holes, were 0.5 eV too low on average. About a fifth of the library was added after this comparison: most of its magnets, ordered alloys and semimetals, every crystal of over 24 atoms, and those with Pr, Nd or a noble gas. Eleven electron barriers with those metals, seven of them Cr's, were then 0.77 eV off, or 0.43 without Cr on BN, which was 2.2 eV too low. Three more were stopped unfinished.", "properties": {"electron barrier": {"bar": "missed, with an error in a change of substrate of 0.63 eV, against a bar of 0.40 and 1.31 for predicting no change", "least_change_taken_as_resolved": "0.65 eV"}, "hole barrier": {"bar": "missed, with an error in a change of substrate of 0.80 eV, against a bar of 0.40 and 1.71 for predicting no change", "least_change_taken_as_resolved": "0.8 eV"}}, "failed": {"a barrier's change between two metals on one substrate": "an error of 0.44 eV, against a bar of 0.40 and 0.38 for predicting no change", "work of separation": "an error in a change of 1.04 J/m², against a bar of 0.45 and 0.54 for predicting no change"}}, "known_limit": "Against measurements of liquid metals on crystals with a gap, this method's works of separation did worse than predicting no change. They are those of ideal, clean faces, and can be many times the measured ones, above all on diamond, SiC and nitrides. Where our DFT code holds a lanthanide's 4f shell in the core, it uses pslibrary's PAW files with an added f projector. That projector was set by agreement with VASP, so a repeat in VASP isn't wholly independent. Our DFT code often warns that a k-mesh, which is shifted off Γ, lacks the crystal's symmetry. For 107 bulk crystals with that warning, the HSE06 gaps were within 0.1 eV of VASP's. Its effect on the slabs is untested.", "warnings": ["The 4f electrons of Tb are held in the core, as for a trivalent atom, by pslibrary's PAW files with an added f projector that was set by agreement with VASP.", "Nothing tests how far the two crystals would react in time, or whether this interface could be grown. Other faces, endings or oxygen contents can give very different values."], "caution": "Some of these results are doubtful; see the notes after them.", "substrate": {"formula": "CdTe", "space_group": "F-43m", "lattice_lengths_A": [6.527, 6.527, 6.527], "face": "(110)", "cells_in_the_ending": 1, "outer_planes_before_relaxing": "CdTe, CdTe at 2.3 Å", "on_the_relaxed_bare_face": "each element's outermost atom lies at a depth of 0.0 Å for Te and 0.8 Å for Cd", "hse06_gap_eV": 1.29, "r2scan_rvv10_gap_without_spin_orbit_coupling_eV": 1.17, "spin_orbit_coupling_included": true, "bare_ionisation_energy_eV": 5.45, "bare_electron_affinity_eV": 4.16}, "film": {"formula": "TbHg", "space_group": "Pm-3m", "lattice_lengths_A": [3.695, 3.695, 3.695], "face": "(110)", "cells_in_the_ending": 1, "outer_planes_before_relaxing": "TbHg, TbHg at 2.6 Å", "on_the_relaxed_bare_face": "each element's outermost atom lies at a depth of 0.0 Å for Tb and 0.0 Å for Hg", "note": "The lattice lengths are the unstrained crystal's, and the bare levels the strained film's.", "bare_work_function_eV": 3.69}, "fit": "3 cells of TbHg(110) on 2 of CdTe(110), with [1-11] along [001], in 60.2 Å² and 70 atoms; the film is strained by +2.0% and +2.0% in the plane and −1.4% along its normal", "values": {"electron_barrier_eV": 0.08, "hole_barrier_eV": 1.22, "work_of_separation_J_per_m2": 1.32, "shortest_distance_across_A": 2.76, "interface_dipole_eV": -0.55}, "standard_errors": {"electron_barrier_eV": 0.2, "hole_barrier_eV": 0.2, "interface_dipole_eV": 0.2}, "definitions": {"electron_barrier_eV": "The substrate's conduction edge less the Fermi level.", "hole_barrier_eV": "The Fermi level less the substrate's valence edge.", "work_of_separation_J_per_m2": "The energy to part the interface into two relaxed slabs, with the film still strained.", "shortest_distance_across_A": "The shortest distance between an atom of the substrate and one of the film.", "interface_dipole_eV": "How far joining raises the film's levels against the substrate's, from where a common vacuum level puts them.", "standard_errors": "Rough allowances for tied endings, a field in a slab, charge in r²SCAN's bands or a semimetal's gap on the k-mesh. They aren't statistical, and leave out the method's own error."}, "search": ["the learned potential PET-MAD, with D3's dispersion, relaxed 32 placings, and has a work of separation of 1.32 J/m² for this one", "CdTe ends, before relaxing and in one cell of its face, in CdTe, CdTe at 2.3 Å", "TbHg ends, before relaxing and in one cell of its face, in TbHg, TbHg at 2.6 Å", "the potential has no spin, and was given Y in place of Tb"], "other_endings": [], "bonding": "shortest distance across 2.76 Å (Hg–Cd, the film's atom first); contacts within 1.17 times their covalent radii and 0.7 Å of both atoms' shortest: Hg–Cd 3.3 per nm² at 2.76–2.94 Å, Tb–Te 6.6 per nm² at 3.11–3.20 Å, Hg–Te 1.7 per nm² at 3.12 Å, Tb–Cd 5.0 per nm² at 3.16–3.33 Å", "structure": {"cell_A": [[0.0, 6.527, 0.0], [-9.23, 0.0, 0.0], [0.0, 0.0, 48.0]], "symbols": "Cd Te Cd Te Cd Te Cd Te Cd Te Cd Te Cd Te Cd Te Cd Te Cd Te Cd Te Cd Te Cd Te Cd Te Cd Te Cd Te Cd Te Cd Te Cd Te Cd Te Tb Hg Tb Hg Tb Hg Tb Hg Tb Hg Tb Hg Tb Hg Tb Hg Tb Hg Tb Hg Tb Hg Tb Hg Tb Hg Tb Hg Tb Hg", "substrate_atoms": 40, "positions_from_the_learned_potential_A": [[-2.31, 3.73, 7.89], [-4.62, 5.04, 7.08], [-4.62, 6.46, 9.5], [-2.31, 1.58, 9.63], [-2.31, 3.26, 11.89], [-4.62, 4.9, 11.89], [-4.62, 6.53, 14.2], [-2.31, 1.63, 14.2], [-2.31, 3.26, 16.51], [-4.62, 4.9, 16.51], [-4.62, 0.0, 18.81], [-2.31, 1.63, 18.81], [-2.31, 3.26, 21.12], [-4.62, 4.9, 21.12], [-4.62, 0.0, 23.43], [-2.31, 1.63, 23.43], [-2.29, 3.15, 25.8], [-4.58, 4.85, 25.69], [-4.88, 5.91, 28.23], [-2.56, 1.45, 28.17], [-6.93, 3.73, 7.89], [-0.0, 5.04, 7.08], [-0.0, 6.46, 9.5], [-6.93, 1.58, 9.63], [-6.92, 3.26, 11.89], [0.0, 4.9, 11.89], [-9.23, 6.53, 14.2], [-6.92, 1.63, 14.2], [-6.92, 3.26, 16.51], [-9.23, 4.9, 16.51], [0.0, 0.0, 18.81], [-6.92, 1.63, 18.81], [-6.92, 3.26, 21.12], [0.0, 4.9, 21.12], [0.0, 0.0, 23.43], [-6.92, 1.63, 23.43], [-6.95, 3.35, 25.61], [-0.06, 4.92, 25.75], [-8.92, 6.22, 28.26], [-6.97, 2.1, 28.18], [-1.82, 6.22, 40.87], [-1.82, 2.96, 40.92], [-0.27, 1.86, 38.35], [-3.36, 0.78, 38.36], [-1.81, 6.22, 35.78], [-1.81, 2.95, 35.78], [-0.26, 1.9, 33.23], [-3.37, 0.82, 33.08], [-1.84, 6.16, 30.6], [-1.71, 3.03, 30.79], [-4.89, 1.87, 40.87], [-4.89, 5.13, 40.92], [-3.35, 4.04, 38.35], [-6.43, 2.96, 38.36], [-4.88, 1.87, 35.78], [-4.88, 5.13, 35.78], [-3.35, 4.01, 33.24], [-6.42, 2.97, 33.09], [-4.8, 1.91, 30.35], [-4.89, 5.15, 30.87], [-7.97, 4.05, 40.87], [-7.97, 0.78, 40.92], [-6.42, 6.21, 38.35], [-0.28, 5.14, 38.36], [-7.96, 4.04, 35.78], [-7.96, 0.78, 35.78], [-6.41, 6.25, 33.27], [-0.25, 5.16, 33.27], [-7.93, 3.99, 30.46], [-8.06, 0.62, 30.9]], "relaxed_positions_A": [[-2.31, 3.73, 7.89], [-4.62, 5.04, 7.08], [-4.62, 6.46, 9.5], [-2.31, 1.58, 9.63], [-2.31, 3.26, 11.89], [-4.62, 4.9, 11.89], [-4.62, 6.53, 14.2], [-2.31, 1.63, 14.2], [-2.31, 3.26, 16.51], [-4.62, 4.9, 16.51], [-4.62, 0.0, 18.81], [-2.31, 1.63, 18.81], [-2.31, 3.26, 21.12], [-4.62, 4.9, 21.12], [-4.62, 0.0, 23.43], [-2.31, 1.63, 23.43], [-2.27, 3.16, 25.82], [-4.56, 4.87, 25.69], [-4.93, 5.94, 28.24], [-2.53, 1.48, 28.19], [-6.93, 3.73, 7.89], [-0.0, 5.04, 7.08], [-0.0, 6.46, 9.5], [-6.93, 1.58, 9.63], [-6.92, 3.26, 11.89], [0.0, 4.9, 11.89], [-9.23, 6.53, 14.2], [-6.92, 1.63, 14.2], [-6.92, 3.26, 16.51], [-9.23, 4.9, 16.51], [0.0, 0.0, 18.81], [-6.92, 1.63, 18.81], [-6.92, 3.26, 21.12], [0.0, 4.9, 21.12], [0.0, 0.0, 23.43], [-6.92, 1.63, 23.43], [-6.93, 3.38, 25.62], [-0.04, 4.94, 25.74], [-8.92, 6.24, 28.28], [-6.95, 2.06, 28.12], [-1.81, 6.18, 40.84], [-1.81, 2.92, 40.88], [-0.27, 1.82, 38.31], [-3.35, 0.74, 38.32], [-1.8, 6.18, 35.74], [-1.8, 2.91, 35.74], [-0.26, 1.86, 33.24], [-3.39, 0.79, 33.04], [-1.84, 6.12, 30.6], [-1.74, 2.93, 30.83], [-4.89, 1.83, 40.84], [-4.89, 5.09, 40.88], [-3.34, 3.99, 38.31], [-6.43, 2.92, 38.32], [-4.88, 1.83, 35.74], [-4.88, 5.09, 35.74], [-3.35, 3.99, 33.23], [-6.41, 2.93, 33.13], [-4.82, 1.89, 30.38], [-4.9, 5.11, 30.87], [-7.96, 4.0, 40.84], [-7.96, 0.74, 40.88], [-6.42, 6.17, 38.31], [-0.27, 5.1, 38.32], [-7.96, 4.0, 35.74], [-7.96, 0.74, 35.74], [-6.39, 6.23, 33.27], [-0.22, 5.17, 33.22], [-7.94, 3.95, 30.48], [-8.02, 0.63, 30.92]], "largest_force_eV_per_A": 0.016}, "notes_on_the_results": {"warnings": ["The Fermi level has reached r²SCAN's own conduction band, whose carriers hold it back, so the barriers are less sure. The edges are read just behind the relaxed atoms."]}, "run_times": ["structure search with the learned potential PET-MAD and D3 (70 atoms): 105 s on 16 vCPUs (AMD EPYC).", "r²SCAN+rVV10 potentials and edges of a bulk crystal in our DFT code (2 atoms): 4 s on 16 vCPUs (AMD EPYC).", "HSE06 band edges of a bulk crystal in our DFT code (2 atoms): 9 s on 16 vCPUs (AMD EPYC).", "r²SCAN+rVV10 relaxation of a slab in our DFT code, 3 runs (30 to 70 atoms): 71 to 286 s each on 16 vCPUs (Intel Xeon).", "r²SCAN+rVV10 single point of a slab in our DFT code, 3 runs (30 to 70 atoms): 124 to 330 s each on 16 vCPUs (Intel Xeon)."]}